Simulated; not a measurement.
{"material": "P-3m1 GeSb₄Te₇(0001) on Pnnm In₄Se₃(100)", "family": "junctions of semiconductors and insulators", "design": {"substrate": "In4Se3", "film": "GeSb4Te7", "fit": 1}, "method": "Our DFT code. r²SCAN+rVV10 with PAW at 480 eV and a dipole correction, on two stoichiometric slabs that meet at one interface, in vacuum. A metal's slab is about 12 Å thick, and another's about 18 to 22 Å, or less in the densest crystals. The learned potential PET-MAD, with D3, thins the strained film, relaxes each slab's far face, and searches the placings of a few stored endings. It moves a magnetic metal, and some other magnets, only as a whole, and those thin as a usual metal does. For up to three pairs of endings, DFT then relaxes up to 6 Å on each side of the interface, with the rest of the film rigid, and the same atoms of each slab alone. The values are those of the pair with the highest work of separation less the cost of its two cuts, which is the potential's less what the bare slabs gain in DFT. Band edges are the unstrained bulk crystals' in HSE06, plus spin–orbit shifts from r²SCAN in VASP where an element is as heavy as Cu (in a magnet, only with Se, Br, Te or I). They are lined up by the atoms' potentials in each slab's middle, and followed to the interface along any field there. Where a metal's carriers enter r²SCAN's own bands, they are read just behind the relaxed atoms. The crystals were relaxed once beforehand in VASP's r²SCAN+rVV10, and PET-MAD ranked their faces.", "check_against_measurements": {"summary": "The valence offsets were compared with published measurements on 103 pairs, whatever face was measured, and the conduction offsets on 40, many of them derived from measured gaps. They were 0.91 and 0.93 eV off (root mean square). Half of the valence offsets were within 0.38 eV, but 19 missed by over 1 eV, and the worst by 3.9 eV. Sorted afterwards, those with a face that is said to be made neutral by a partly filled plane, or with a warning of a field, did no better than predicting no change, and those with a gap of over 6 eV were about 1.2 eV off. The work and the dipole are unchecked. About a fifth of the library was added after this comparison: most of its magnets, ordered alloys and semimetals, every crystal of over 24 atoms, and those with Pr, Nd or a noble gas.", "properties": {"valence offset": {"bar": "missed, with a mean error in a change of 0.92 eV, against a bar of 0.35 and 1.76 for predicting no change", "least_change_taken_as_resolved": "0.95 eV"}, "conduction offset": {"bar": "missed, with a mean error in a change of 0.70 eV, against a bar of 0.35 and 1.42 for predicting no change", "least_change_taken_as_resolved": "0.95 eV"}}}, "no_result": "The band edges of bulk GeSb₄Te₇ couldn't be calculated, so no DFT was run on the interface. The electrons did not reach self-consistency.", "run_times": ["r²SCAN+rVV10 potentials and edges of a bulk crystal in our DFT code, 2 runs (12 to 28 atoms): 11 to 17 s each on 16 vCPUs (AMD EPYC).", "HSE06 band edges of a bulk crystal in our DFT code (28 atoms): 13 s on 60 vCPUs (AMD EPYC).", "HSE06 band edges of a bulk crystal in our DFT code (12 atoms): 36 s on 16 vCPUs (AMD EPYC).", "structure search with the learned potential PET-MAD and D3 (104 atoms): 306 s on 16 vCPUs (AMD EPYC)."]}